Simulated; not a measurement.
{"formula": "RbSbS6", "space_group": "P2_1/c", "property": "orbital make-up of the electronic states", "method": {"name": "r²SCAN+rVV10, with Löwdin's projections of the states", "program": "our DFT code", "known_error": "In our tests on 61 crystals, our DFT code and VASP agreed within 0.05 eV on a centre and 1 point on a share nine times in ten, but another choice of orbitals often changes a share by 10 to 60% of itself, and typically moves a centre by 0.1 eV, or by 0.3 for an early metal's d and 0.7 for a metal's p."}, "notes": ["Our DFT code projects the states on free atoms' orbitals, made orthogonal by Löwdin's method, and our own script averages over energy, so counts and shares are approximate.", "A shell's centre is the mean energy of the middle 80% of its filled states, over all its element's atoms, and its marks are the means around their 10% and 90% points. Its count includes its share of the bonds, so a formally empty shell has one too.", "Energies are from the valence-band top, and states are counted down to −17 eV. A shell may have gaps between its marks, so its centre is a mean and needn't be a level. Weight in a distant band can pull a mark far out, and the centre too.", "The shares of the highest filled and the lowest empty state are means over any states that are degenerate with them. Those within 0.3 eV can differ, since a flatter band nearby can outweigh that state.", "The rest of the states lies in shells that aren't named, such as most elements' outer s, or in no orbital, as between the atoms. Most metals' empty p shells aren't projected on, so their neighbours' counts and shares take in part of that weight.", "These states are calculated without spin–orbit coupling, which would split Rb 4p and Sb 5p.", "The remaining notes are on the crystal's structure and ground state.", "The gap in r²SCAN+rVV10 is typically 20 to 30% too narrow, by our tests."], "values": {"filled_shells": {"Rb 4p": {"electrons_per_atom": 6.0, "centre_eV": -10.62, "lower_mark_eV": -10.7, "upper_mark_eV": -10.5}, "Sb 5s": {"electrons_per_atom": 1.8, "centre_eV": -8.12, "lower_mark_eV": -13.4, "upper_mark_eV": -1.6}, "Sb 5p": {"electrons_per_atom": 2.4, "centre_eV": null, "lower_mark_eV": null, "upper_mark_eV": -1.1}, "S 3p": {"electrons_per_atom": 4.3, "centre_eV": -3.21, "lower_mark_eV": -7.8, "upper_mark_eV": -0.7}}, "shares_within_0.3_eV_of_the_valence_band_top_percent": {"S 3p": 87, "Sb 5p": 5, "Sb 5s": 4, "the rest": 5}, "shares_within_0.3_eV_of_the_conduction_band_bottom_percent": {"S 3p": 50, "Sb 5p": 29, "Sb 5s": 2, "the rest": 20}, "shares_of_the_highest_filled_state_percent": {"S 3p": 84, "Sb 5p": 7, "Sb 5s": 4, "the rest": 5}, "shares_of_the_lowest_empty_state_percent": {"Sb 5p": 58, "S 3p": 25, "Sb 5s": 3, "the rest": 14}}, "structure": {"cell": {"a": 5.798, "b": 14.263, "c": 11.19, "beta": 108.43}, "sites": [["Rb", "4e", 0.2111, 0.083, 0.3085], ["Sb", "4e", 0.4214, 0.0962, 0.8815], ["S", "4e", 0.0989, 0.1885, 0.5623], ["S", "4e", 0.1446, 0.6127, 0.6222], ["S", "4e", 0.2123, 0.7261, 0.7429], ["S", "4e", 0.2473, 0.68, 0.9233], ["S", "4e", 0.2579, 0.0619, 0.6278], ["S", "4e", 0.3916, 0.5719, 0.3725]], "relaxed_in": "r²SCAN+rVV10", "starting_structure": "a guess, made by putting other elements into another crystal's structure, and relaxing or resizing it with learned potentials"}, "ground_state": {"method": "r²SCAN+rVV10", "program": "our DFT code", "energy_above_hull_meV_per_atom": 5, "magnetic_order": "none"}, "notes_on_the_results": {"notes": ["Part of Sb 5p lies far down, among the s bands, which pull its lower mark down to −11.5 eV, and can pull its centre too, which comes out at −4.01 eV, so neither is given as a value.", "The highest energy at which Rb 4p holds most of the states is −10.54 eV, and the next band begins 0.25 eV above that."]}, "run_times": {"this_property": ["Our DFT code, r²SCAN+rVV10 single point with density of states (32 atoms, 45 k-points, 240-point k-mesh for the density of states): 3.9 min on 16 vCPUs (Intel Xeon)."]}}